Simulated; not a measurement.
{"property": "local vibrational modes of a defect", "host": "orthorhombic Si₂N₂O", "formula": "Si2N2O", "defect": "C on a site of N paired with O on a site of N", "symbol": "C_N–O_N", "charge": "+1", "space_group_of_the_host": "Cmc2_1", "series": ["Local modes of C on a site of N paired with another defect, in orthorhombic Si₂N₂O", "Local modes of C_N–O_N in orthorhombic Si₂N₂O, by charge", "Local modes of C_N–O_N(+1) across hosts"], "method": "Every value is calculated by DFT, and not measured, in the plane-wave PAW program VASP 6.6.1, and is in the meta-GGA r²SCAN unless it's under another method's name. The cell has 80 sites, on the lattice of r²SCAN in our DFT code, with one mean-value k-point, a cutoff of 500 eV and the PAW files C_GW_new, N_GW_new, O_GW_new and Si. Its charge has a uniform background, and its forces no correction for that. Each run began with a rough one in PBEsol, from neutral atoms, whose mismatch in charge can set off a BRMIX warning there. The form and spin that it starts from were the lowest at this charge in HSE06, in a search of many sites, shapes and spins in our DFT code, on an earlier build, in which this charge is stable for some Fermi levels. That leaves out states whose carrier spreads into the host's bands. Such a search misses a lower form in about 4% of cases. r²SCAN relaxed that start, and moved each light atom (C#1 and O#2) by ±0.02 Å along three axes. The other force constants began as the perfect supercell's in r²SCAN, with guessed springs for new bonds. Those that a local mode needs were then calculated, by further moves along it, until at least 95% of it lay along calculated moves. That analysis is by our own code. To compare methods, the screened hybrid HSE06 and the GGAs PBEsol and RPBE were each set to relax the defect in that cell, and to move one light atom there along its stiffest axis. All keep that one lattice. Each method's own would change its values. There is no dispersion term, spin–orbit coupling, temperature or zero-point expansion of the lattice.", "lab_check": "For modes of heavier atoms, r²SCAN passed a check against 45 measured lines in semiconductors, with none in an oxide. It found no mode for one. Its harmonic values of the rest were 2.0% off on average and 9% at worst, and its changes between defects in one host were 8% off, with the right sign in 269 of the 270 that were over 3%. HSE06 was about 2% off, and PBEsol and RPBE 3 to 4% too low. Over both H and heavier atoms, 45 isotope shifts were 4.6% off. Most of the measured lines were read in abstracts, reviews and tables, and no mode in a gap of the host's bands was among them.", "known_error": "In 95 defects in oxides, nitrides and other crystals with wide gaps, a cell of about twice this size changed local modes by 0.5% on average and 2.6% at most, but for one that relaxed otherwise. A 2×2×2 k-mesh changed those of about 120 defects by 0.2% on average and 3% at most. Harder PAW files at 950 eV changed 115 defects' modes by 0.5% on average and 7% at most. Moving every atom changed three defects' by at most 0.2%. A mode near a band's edge can count as local in one cell and not in another, and one can be missed if it's weakly localised, above all in a gap, or if it lies mostly on a displaced neighbour. Under 1,000 cm⁻¹ HSE06's values, which come from its forces, are now and then rough. ", "definitions": "A local mode here lies outside the perfect crystal's phonon bands (over 1% above their top, or in a gap and 2.5% clear of them), and has at least 30% of its kinetic energy on the light atoms and their neighbours. The defect's other atoms may have modes of their own, which are given apart, and only where they were calculated and lie over 2% above the bands. The point group is that of the atoms within about 3 Å of the defect, to 0.05 Å. Modes that it makes degenerate are given as one, at their mean, since the cell's shape and its k-points can split them, and can lower the point group too. Wavenumbers are harmonic unless they're called anharmonic, and are for each element's commonest isotope. Whether a mode shows in infrared absorption or Raman scattering isn't calculated. A light atom's force constants and own wavenumbers are with every other atom held, along its three principal axes, and aren't lines of a spectrum. Its quartiles are those of the wavenumbers among which its kinetic energy along that axis is shared once all atoms move. Inside the host's bands these are rough, since they rest mostly on the perfect crystal's force constants, and are no sharp lines. A small v is a vacancy.", "structure_in_r²SCAN": {"shape": "One C lies on a 3-fold site of N, with 3 Si at 1.79 to 1.82 Å. One O lies on a 3-fold site of N, with 3 Si at 1.76 to 1.80 Å. Those two atoms are 2.80 Å apart.", "point_group": "C1", "atoms_Å": {"C#1": "0.000 0.000 0.000", "O#2": "0.081 1.395 -2.429", "Si#3": "1.035 2.665 -3.193", "Si#4": "-0.379 1.593 -0.717", "Si#5": "-0.318 -0.194 -3.175", "Si#6": "1.014 -1.298 -0.746", "Si#7": "-0.348 -0.164 1.775"}, "largest_force_left_eV/Å": 0.005}, "electrons_in_r²SCAN": {"net_spin_μB": 1, "moments_in_the_atoms'_spheres_μB": {"C#1": 0.44}, "least_gap_within_one_spin_at_the_k_point_eV": 2.05, "energies_of_other_net_spins_above_it_unrelaxed_eV": {"3 μB": 6.04}}, "top_of_the_host's_phonon_bands_in_r²SCAN": "1209 cm⁻¹, from the force constants of a perfect cell of 160 sites. Those lack the long-range field of the longest longitudinal optical waves, which may lie higher, or in a gap. Without that field a gap among the optical bands can also close, and a mode in it then isn't listed.", "local_modes": "In r²SCAN none was found about C#1 and O#2, whose motion is shared among the host's own modes, or only weakly localised.", "light_atoms_in_r²SCAN": [{"atom": "C#1", "neighbours_Å": {"Si#4": 1.788, "Si#6": 1.809, "Si#7": 1.816}, "principal_axes": [{"axis": "-0.41 0.91 -0.03", "force_constant_eV/Å²": 39.6, "own_wavenumber_cm⁻¹": 947, "quartiles_cm⁻¹": [960, 1020, 1050]}, {"axis": "0.26 0.09 -0.96", "force_constant_eV/Å²": 33.8, "own_wavenumber_cm⁻¹": 875, "quartiles_cm⁻¹": [910, 950, 970]}, {"axis": "0.87 0.40 0.27", "force_constant_eV/Å²": 8.47, "own_wavenumber_cm⁻¹": 438, "quartiles_cm⁻¹": [360, 440, 470]}]}, {"atom": "O#2", "neighbours_Å": {"Si#3": 1.763, "Si#4": 1.784, "Si#5": 1.799}, "principal_axes": [{"axis": "0.53 0.69 -0.49", "force_constant_eV/Å²": 26.6, "own_wavenumber_cm⁻¹": 672, "quartiles_cm⁻¹": [640, 700, 730]}, {"axis": "0.01 -0.58 -0.81", "force_constant_eV/Å²": 22.1, "own_wavenumber_cm⁻¹": 613, "quartiles_cm⁻¹": [540, 620, 670]}, {"axis": "0.85 -0.43 0.31", "force_constant_eV/Å²": 8.4, "own_wavenumber_cm⁻¹": 378, "quartiles_cm⁻¹": [290, 370, 420]}]}], "own_wavenumber_of_C#1_along_its_stiffest_axis": {"by_method_cm⁻¹": {"r²SCAN": 947, "HSE06": 951, "PBEsol": 933, "RPBE": 928}, "methods'_range_as_%_of_their_mean": 2.5}, "bonds_by_method_Å": {"mean from C#1 to Si#4, Si#6 and Si#7": {"r²SCAN": 1.804, "HSE06": 1.805, "PBEsol": 1.804, "RPBE": 1.809}, "mean from O#2 to Si#3, Si#4 and Si#5": {"r²SCAN": 1.782, "HSE06": 1.78, "PBEsol": 1.784, "RPBE": 1.792}}, "host_crystal": {"primitive_cell_Å": ["0.0000 0.0000 4.8559", "4.4423 2.7505 0.0000", "-4.4423 2.7505 0.0000"], "supercell_matrices": {"80 sites": [[0, 2, 0], [1, -1, -2], [-2, 1, 0]]}}, "run_times": ["r²SCAN relaxation, force constants and local modes, in VASP, in the small cell (80 atoms): 1,442 s on 16 vCPUs (AMD EPYC).", "HSE06 relaxation and displacements, in VASP, in the small cell (80 atoms): 1,369 s on 32 vCPUs (AMD EPYC).", "PBEsol relaxation and displacements, in VASP, in the small cell (80 atoms): 413 s on 16 vCPUs (Intel Xeon).", "RPBE relaxation and displacements, in VASP, in the small cell (80 atoms): 619 s on 16 vCPUs (AMD EPYC).", "r²SCAN single point at another spin, in VASP, in the small cell (80 atoms): 95 s on 16 vCPUs (AMD EPYC)."]}